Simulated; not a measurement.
{"series": "Light impurities in TiAl₃, at Al vacancies", "what_changes": "the guest", "about": "These values are gathered from the members' own records, and the series may have further members that aren't given here. A pair of members is compared in the methods that have both. The methods disagree on it if two put it in opposite orders, each by more than any stated margin, and it's otherwise too close to tell if one is within that margin. Signs are counted likewise. A percentage is null where the mean size is within the margin. Agreement between methods doesn't show that they're right.", "quantities": [{"quantity": "the static solution energy from the guest's element, with the removed atom going to its own pure element, in eV", "methods_and_checks": ["Calculated in VASP, in an ideal crystal, at r²SCAN's structures, which began from learned potentials' searches. The other methods are single points. We found no sound measurement for this sort of guest and host, so these values are unchecked."], "members": [{"member": "H", "note": "The guest's element is taken as H₂ gas. Al has 2 kinds of site, and its lowest vacancy found is on the Wyckoff site 2b with or without the guest.", "r²SCAN": 2.18, "r²SCAN+rVV10": 2.19, "PBEsol": 2.01, "RPBE": 2.11}, {"member": "He", "note": "The guest's element is taken as He gas. Al has 2 kinds of site, and its lowest vacancy found is on the Wyckoff site 2b with or without the guest.", "r²SCAN": 3.48, "r²SCAN+rVV10": 3.51, "PBEsol": 3.39, "RPBE": 3.3}, {"member": "B", "note": "The guest's element is taken as α-rhombohedral B. Al has 2 kinds of site, and its lowest vacancy found is on the Wyckoff site 2b with or without the guest.", "r²SCAN": 1.73, "r²SCAN+rVV10": 1.7, "PBEsol": 1.65, "RPBE": 1.66}, {"member": "C", "note": "The guest's element is taken as diamond, which is not its standard state. Al has 2 kinds of site, and its lowest vacancy found is on the Wyckoff site 2b with or without the guest.", "r²SCAN": 2.37, "r²SCAN+rVV10": 2.44, "PBEsol": 2.5, "RPBE": 2.22}, {"member": "N", "note": "The guest's element is taken as N₂ gas. Al has 2 kinds of site, and its lowest vacancy found is on the Wyckoff site 2b with or without the guest.", "r²SCAN": 0.6, "r²SCAN+rVV10": 0.54, "PBEsol": 0.52, "RPBE": 0.95}, {"member": "O", "note": "The guest's element is taken as O₂ gas. Al has 2 kinds of site, and its lowest vacancy found is on the Wyckoff site 2b with or without the guest.", "r²SCAN": -1.07, "r²SCAN+rVV10": -1.1, "PBEsol": -1.07, "RPBE": -0.72}, {"member": "F", "note": "The guest's element is taken as F₂ gas. Al has 2 kinds of site, and its lowest vacancy found is on the Wyckoff site 2b with or without the guest.", "r²SCAN": -0.68, "r²SCAN+rVV10": -0.72, "PBEsol": -0.54, "RPBE": -0.41}, {"member": "P", "note": "The guest's element is taken as P₂ gas, which is not its standard state. Al has 2 kinds of site, and its lowest vacancy found is on the Wyckoff site 2b with or without the guest.", "r²SCAN": -1.43, "r²SCAN+rVV10": -1.65, "PBEsol": -1.84, "RPBE": -1.06}, {"member": "S", "note": "The guest's element is taken as S₂ gas, which is not its standard state. Al has 2 kinds of site, and its lowest vacancy found is on the Wyckoff site 2b with or without the guest.", "r²SCAN": -0.65, "r²SCAN+rVV10": -0.87, "PBEsol": -1.16, "RPBE": -0.35}, {"member": "Cl", "note": "The guest's element is taken as Cl₂ gas. Al has 2 kinds of site, and its lowest vacancy found is on the Wyckoff site 2b with or without the guest.", "r²SCAN": 1.3, "r²SCAN+rVV10": 1.12, "PBEsol": 0.96, "RPBE": 1.56}, {"member": "Ar", "note": "The guest's element is taken as Ar gas. In the lowest interstitial at least one of the host's atoms has left its own site, which may take a high barrier. The values assume that such an atom stays near, though it may go off altogether and leave the guest with a vacancy. By the quicker settings, the guest in the undisturbed crystal lies about 1.5 eV higher, and would have a higher solution energy, a stronger binding to vacancies and perhaps a lower barrier, by up to that much. Al has 2 kinds of site, and its lowest vacancy found is on the Wyckoff site 2b with or without the guest. Its own record lists a doubt.", "r²SCAN": 6.29, "r²SCAN+rVV10": 6.15, "PBEsol": 5.82, "RPBE": 6.31}, {"member": "Br", "note": "The guest's element is taken as Br₂ gas, which is not its standard state. Al has 2 kinds of site, and its lowest vacancy found is on the Wyckoff site 2b with or without the guest.", "r²SCAN": 1.98, "r²SCAN+rVV10": 1.77, "PBEsol": 1.45, "RPBE": 2.18}, {"member": "I", "note": "The guest's element is taken as I₂ gas, which is not its standard state. In the lowest interstitial at least one of the host's atoms has left its own site, which may take a high barrier. The values assume that such an atom stays near, though it may go off altogether and leave the guest with a vacancy. Al has 2 kinds of site, and its lowest vacancy found is on the Wyckoff site 2b alone, and on the site 4d with the guest, so the binding energy includes that move. Its own record lists a doubt.", "r²SCAN": 2.25, "r²SCAN+rVV10": 1.98, "PBEsol": 1.61, "RPBE": 2.45}], "agreement": {"margin": 0.03, "all methods": {"on_each_member's_sign": {"agree": 13, "disagree": 0}, "on_each_pair's_order": {"agree": 71, "disagree": 7}}, "r²SCAN+rVV10 against r²SCAN": {"on_each_member's_sign": {"agree": 13, "disagree": 0}, "on_each_pair's_order": {"agree": 76, "disagree": 1, "too_close_to_tell": 1}, "mean_difference": -0.0992, "mean_absolute_difference_as_percent_of_the_mean_size": 5.8, "mean_absolute_difference_in_changes_between_members_as_percent_of_their_mean_size": 5.5}, "PBEsol against r²SCAN": {"on_each_member's_sign": {"agree": 13, "disagree": 0}, "on_each_pair's_order": {"agree": 73, "disagree": 4, "too_close_to_tell": 1}, "mean_difference": -0.235, "mean_absolute_difference_as_percent_of_the_mean_size": 13.8, "mean_absolute_difference_in_changes_between_members_as_percent_of_their_mean_size": 12.9}, "RPBE against r²SCAN": {"on_each_member's_sign": {"agree": 13, "disagree": 0}, "on_each_pair's_order": {"agree": 75, "disagree": 2, "too_close_to_tell": 1}, "mean_difference": 0.142, "mean_absolute_difference_as_percent_of_the_mean_size": 10.7, "mean_absolute_difference_in_changes_between_members_as_percent_of_their_mean_size": 9.8}}}, {"quantity": "the static binding energy of an interstitial guest to the vacancy, positive where they attract, in eV", "methods_and_checks": ["Calculated in VASP, in an ideal crystal, at r²SCAN's structures, which began from learned potentials' searches. The other methods are single points. We found no sound measurement for this sort of guest and host, so these values are unchecked."], "members": [{"member": "H", "note": "Al has 2 kinds of site, and its lowest vacancy found is on the Wyckoff site 2b with or without the guest.", "r²SCAN": 0.51, "r²SCAN+rVV10": 0.52, "PBEsol": 0.5, "RPBE": 0.47}, {"member": "He", "note": "Al has 2 kinds of site, and its lowest vacancy found is on the Wyckoff site 2b with or without the guest.", "r²SCAN": 2.57, "r²SCAN+rVV10": 2.58, "PBEsol": 2.35, "RPBE": 2.47}, {"member": "B", "note": "Al has 2 kinds of site, and its lowest vacancy found is on the Wyckoff site 2b with or without the guest.", "r²SCAN": 1.76, "r²SCAN+rVV10": 1.84, "PBEsol": 1.86, "RPBE": 1.54}, {"member": "C", "note": "Al has 2 kinds of site, and its lowest vacancy found is on the Wyckoff site 2b with or without the guest.", "r²SCAN": 0.54, "r²SCAN+rVV10": 0.54, "PBEsol": 0.47, "RPBE": 0.49}, {"member": "N", "note": "Al has 2 kinds of site, and its lowest vacancy found is on the Wyckoff site 2b with or without the guest.", "r²SCAN": 1.05, "r²SCAN+rVV10": 1.05, "PBEsol": 0.95, "RPBE": 0.97}, {"member": "O", "note": "Al has 2 kinds of site, and its lowest vacancy found is on the Wyckoff site 2b with or without the guest.", "r²SCAN": 1.36, "r²SCAN+rVV10": 1.36, "PBEsol": 1.31, "RPBE": 1.27}, {"member": "F", "note": "Al has 2 kinds of site, and its lowest vacancy found is on the Wyckoff site 2b with or without the guest.", "r²SCAN": 1.79, "r²SCAN+rVV10": 1.83, "PBEsol": 1.8, "RPBE": 1.72}, {"member": "P", "note": "Al has 2 kinds of site, and its lowest vacancy found is on the Wyckoff site 2b with or without the guest.", "r²SCAN": 4.45, "r²SCAN+rVV10": 4.55, "PBEsol": 4.62, "RPBE": 4.18}, {"member": "S", "note": "Al has 2 kinds of site, and its lowest vacancy found is on the Wyckoff site 2b with or without the guest.", "r²SCAN": 4.61, "r²SCAN+rVV10": 4.73, "PBEsol": 4.55, "RPBE": 4.16}, {"member": "Cl", "note": "Al has 2 kinds of site, and its lowest vacancy found is on the Wyckoff site 2b with or without the guest.", "r²SCAN": 4.93, "r²SCAN+rVV10": 5.03, "PBEsol": 4.82, "RPBE": 4.51}, {"member": "Ar", "note": "In the lowest interstitial at least one of the host's atoms has left its own site, which may take a high barrier. The values assume that such an atom stays near, though it may go off altogether and leave the guest with a vacancy. By the quicker settings, the guest in the undisturbed crystal lies about 1.5 eV higher, and would have a higher solution energy, a stronger binding to vacancies and perhaps a lower barrier, by up to that much. Al has 2 kinds of site, and its lowest vacancy found is on the Wyckoff site 2b with or without the guest. Its own record lists a doubt.", "r²SCAN": 4.65, "r²SCAN+rVV10": 4.76, "PBEsol": 4.81, "RPBE": 4.32}, {"member": "Br", "note": "Al has 2 kinds of site, and its lowest vacancy found is on the Wyckoff site 2b with or without the guest.", "r²SCAN": 5.22, "r²SCAN+rVV10": 5.34, "PBEsol": 5.36, "RPBE": 4.81}, {"member": "I", "note": "In the lowest interstitial at least one of the host's atoms has left its own site, which may take a high barrier. The values assume that such an atom stays near, though it may go off altogether and leave the guest with a vacancy. Al has 2 kinds of site, and its lowest vacancy found is on the Wyckoff site 2b alone, and on the site 4d with the guest, so the binding energy includes that move. Its own record lists a doubt.", "r²SCAN": 5.44, "r²SCAN+rVV10": 5.54, "PBEsol": 5.48, "RPBE": 5.01}], "agreement": {"margin": 0.03, "all methods": {"on_each_member's_sign": {"agree": 13, "disagree": 0}, "on_each_pair's_order": {"agree": 73, "disagree": 2, "too_close_to_tell": 3}}, "r²SCAN+rVV10 against r²SCAN": {"on_each_member's_sign": {"agree": 13, "disagree": 0}, "on_each_pair's_order": {"agree": 75, "disagree": 0, "too_close_to_tell": 3}, "mean_difference": 0.0608, "mean_absolute_difference_as_percent_of_the_mean_size": 2.0, "mean_absolute_difference_in_changes_between_members_as_percent_of_their_mean_size": 2.6}, "PBEsol against r²SCAN": {"on_each_member's_sign": {"agree": 13, "disagree": 0}, "on_each_pair's_order": {"agree": 74, "disagree": 1, "too_close_to_tell": 3}, "mean_difference": 0.0, "mean_absolute_difference_as_percent_of_the_mean_size": 3.2, "mean_absolute_difference_in_changes_between_members_as_percent_of_their_mean_size": 6.2}, "RPBE against r²SCAN": {"on_each_member's_sign": {"agree": 13, "disagree": 0}, "on_each_pair's_order": {"agree": 75, "disagree": 0, "too_close_to_tell": 3}, "mean_difference": -0.228, "mean_absolute_difference_as_percent_of_the_mean_size": 7.6, "mean_absolute_difference_in_changes_between_members_as_percent_of_their_mean_size": 8.5}}}]}